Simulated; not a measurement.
{"title": "Native point defects in Pt2Al3", "crystal": {"formula": "Pt2Al3", "structure": "space group P-3m1", "space group": "P-3m1 (164)", "r²SCAN conventional cell's edges in Å, and its angles": [4.212, 4.212, 5.192, 90.0, 90.0, 120.0]}, "method": "Plane-wave PAW DFT in our DFT code, in a periodic cell of 135 sites, at the perfect crystal's lattice at 0 K, with no spin–orbit coupling or zero-point energy. The learned potential PET-MAD proposed the starting structures, and gives none of the values. Structures and vibrations are r²SCAN's, without spin, with 0.25 eV of Gaussian smearing and k-points about 0.25 Å⁻¹ apart. Energies are single points on an interpolated mesh that is three times as fine, extrapolated from 0.15 eV of smearing to none, each with a search for lower electronic and magnetic states at 0.40 Å⁻¹. PBEsol and RPBE take those structures, scaled to their own volumes of the crystal. The smooth cutoff's middle is 570 eV in r²SCAN and 360 eV in the others. Each energy is corrected to zero pressure, by r²SCAN's stress and bulk modulus. The vibrations of 2 higher forms were run separately, in 21 minutes on an H100, and aren't among its listed runs.", "lab_check": "This method missed its lab check. The main method differed from the measured values of 12 energies of vacancies' formation and migration by 12% on average; 5 elements' activation energies of self-diffusion by 3% on average; 5 elements' diffusion coefficients at high temperatures by a factor of 6.9 on average (all too low); 7 tracers' activation energies in compounds by 27% on average (5 too high); and 4 tracers' diffusion coefficients in compounds by a factor of 110 on average (all too low). Those are in Al, Co, Cu, Mo, MoSi2, Ni2Si, Ni3Al, NiAl, TiAl and W, and we found no firm value for Ru, Rh or Ir. Only the compounds' tracers were outside our limits. Compounds were taken as exactly stoichiometric, though a slight excess of one element can move their energies by more than these misses.", "our_tests": "In r²SCAN, in five or six crystals of high symmetry, cells of over twice the size moved 24 single defects' formation energies by 2% on average (0.13 eV at most), and 10 vacancies' barriers by 2% (0.08 eV). One of those cells' 9 searches for an interstitial missed its lowest form, by 0.2 eV. Denser k-points moved such energies by under 1% on average, and prefactors by up to threefold. A second search, on another potential, repeated 20 of 20 defects' barriers, and VASP's single points differed on 13 by under 1% on average (0.04 eV at most). A search can still miss a lower form or route. ", "about": "Defects are dilute and in equilibrium, which a real film may be far from at 400 °C or less. All methods take their entropies from r²SCAN's classical harmonic vibrations, with any under 1.0 THz raised to that, and with an even thermal expansion to first order. Electrons' and spins' entropies are left out. A compound's formation energies are effective ones: the slope of the Arrhenius plot of a defect's number at 300 °C, at a fixed composition, which is about zero for the defect that holds an excess. An excess of either element is held in solution, though a real crystal may shed it as another phase. Lengths are in Å, volumes in Å³, charges in e and moments in μB. Directions have three indices. Bader charges are rough, and are left out where the program found their basins unstable.", "search": "Each unlike site's vacancy or antisite was shaken, and an extra atom was tried in the holes and as dumbbells. DFT relaxed the lowest few of each. A compound's vacancy may fall lower by taking in an atom of the other element, which isn't sought here.", "supercell": [[12.636, 0.0, 0.0], [-6.318, 10.9431, 0.0], [0.0, 0.0, 15.5747]], "perfect crystal, in r²SCAN": {"Al": {"mean Bader charge": 2.13, "mean Bader volume": 5.7}, "Pt": {"mean Bader charge": -3.2, "mean Bader volume": 31.3}}, "sets of far-apart defects that keep the composition, eV": {"the vacancies of one formula unit": {"r²SCAN": 8.42, "PBEsol": 8.52, "RPBE": 7.19}, "one antisite of each kind": {"r²SCAN": 4.57, "PBEsol": 4.24, "RPBE": 4.04}, "Pt's vacancy and interstitial": {"r²SCAN": 3.12, "PBEsol": 2.73, "RPBE": 2.77}, "Al's vacancy and interstitial": {"r²SCAN": 3.19, "PBEsol": 3.04, "RPBE": 2.82}}, "defects": [{"defect": "Al vacancy", "stoichiometric": {"effective formation energy, eV": {"r²SCAN": 1.72, "PBEsol": 1.83, "RPBE": 1.46}, "log10 of its share of the sites at 400 °C": {"r²SCAN": -13.4, "PBEsol": -14.3, "RPBE": -11.4}}, "0.2 at.% more Al": {"effective formation energy, eV": {"r²SCAN": 2.46, "PBEsol": 2.5, "RPBE": 2.11}, "log10 of its share of the sites at 400 °C": {"r²SCAN": -17.7, "PBEsol": -18.0, "RPBE": -15.1}}, "0.2 at.% more Pt": {"effective formation energy, eV": {"r²SCAN": 0.73, "PBEsol": 1.02, "RPBE": 0.55}, "log10 of its share of the sites at 400 °C": {"r²SCAN": -7.9, "PBEsol": -10.1, "RPBE": -6.6}}, "r²SCAN relaxation volume": -5.5, "in r²SCAN": {"parts": [{"part": "Al vacancy", "site's multiplicity and symmetry": "1, -3m.", "neighbours": {"Pt": "6 at 2.58", "Al": "6 at 2.98"}, "neighbours in the perfect cell": {"Pt": "6 at 2.58", "Al": "6 at 3.04"}, "neighbours' mean Bader charges": {"Pt": -2.94, "Al": 2.09}}]}, "structure": {"elements, in order": "Al80Pt54", "positions": [[0.0001, 2.4257, 3.3495], [2.0508, 1.1839, 1.8021], [0.0, 0.0, 5.1987], [0.0, 2.4326, 8.5531], [2.1065, 1.2163, 7.0218], [-0.0002, -0.0001, 10.3761], [-0.0002, 2.3677, 13.7728], [2.1008, 1.2129, 12.2253], [-2.1011, 3.6391, 0.0], [-2.1002, 6.0829, 3.3535], [0.0001, 4.8281, 1.8186], [-2.1054, 3.646, 5.1843], [-2.1052, 6.08, 8.5515], [-0.0002, 4.8625, 7.0214], [-2.105, 3.646, 10.3909], [-2.1032, 6.0809, 13.7368], [0.0001, 4.8445, 12.2176], [-4.2171, 7.3039, 0.0003], [-4.217, 9.7302, 3.3492], [-2.1366, 8.529, 1.8185], [-4.2131, 7.2971, 5.1841], [-4.2115, 9.7269, 8.553], [-2.1069, 8.5118, 7.0213], [-4.2127, 7.2969, 10.3904], [-4.2673, 9.759, 13.772], [-2.1223, 8.5204, 12.2174], [4.2021, 0.0, -0.0001], [4.1955, 2.4224, 3.3573], [6.3179, 1.219, 1.8381], [4.2101, 0.0, 5.1841], [4.211, 2.4312, 8.5534], [6.318, 1.217, 7.0233], [4.2101, -0.0002, 10.3905], [4.1813, 2.4141, 13.7561], [6.3181, 1.2228, 12.2214], [2.1012, 3.639, -0.0002], [2.1001, 6.0829, 3.3536], [4.2144, 4.8621, 1.8382], [2.1052, 3.6462, 5.1844], [2.105, 6.08, 8.5514], [4.213, 4.863, 7.0234], [2.1049, 3.6462, 10.39], [2.1034, 6.081, 13.7366], [4.2177, 4.8603, 12.2211], [-0.0001, 7.2954, 0.0205], [0.0, 9.7203, 3.3535], [2.1364, 8.5288, 1.8187], [0.0001, 7.2953, 5.1878], [0.0, 9.7263, 8.5515], [2.107, 8.5119, 7.0215], [0.0, 7.2956, 10.3999], [-0.0001, 9.7241, 13.7366], [2.1224, 8.5206, 12.2176], [8.4341, -0.0003, 0.0003], [8.4402, 2.4223, 3.3573], [10.5853, 1.1838, 1.8025], [8.4258, 0.0001, 5.1844], [8.4248, 2.4313, 8.5535], [10.5294, 1.2163, 7.0219], [8.4259, -0.0001, 10.3906], [8.4549, 2.414, 13.7565], [10.5352, 1.2127, 12.2257], [6.3178, 3.6475, -0.0206], [6.3178, 6.0988, 3.357], [8.4212, 4.8619, 1.8382], [6.3179, 3.6478, 5.1748], [6.3181, 6.0806, 8.5534], [8.4231, 4.8632, 7.0233], [6.318, 3.6478, 10.3873], [6.3179, 6.1149, 13.7562], [8.4182, 4.86, 12.2214], [4.2171, 7.3042, 0.0003], [4.2169, 9.73, 3.3495], [6.3182, 8.5757, 1.8017], [4.213, 7.2969, 5.1845], [4.2113, 9.7269, 8.553], [6.3179, 8.5106, 7.0217], [4.2126, 7.2968, 10.3901], [4.2671, 9.7591, 13.7728], [6.3177, 8.5171, 12.225], [0.0, 2.4343, 0.8606], [2.1022, 1.2138, 4.321], [-0.0001, 2.4322, 6.0554], [2.1063, 1.216, 9.5196], [0.0, 2.4272, 11.254], [2.108, 1.2167, 14.7142], [-2.1084, 6.0782, 0.8679], [-0.0001, 4.8622, 4.3231], [-2.1045, 6.0803, 6.0576], [-0.0001, 4.863, 9.5161], [-2.1079, 6.0781, 11.2435], [0.0002, 4.8815, 14.6968], [-4.209, 9.7259, 0.8599], [-2.107, 8.5118, 4.3232], [-4.2118, 9.727, 6.0552], [-2.1066, 8.5116, 9.5162], [-4.2158, 9.7291, 11.2538], [-2.0906, 8.5021, 14.6964], [4.2274, 2.4407, 0.878], [6.3179, 1.2134, 4.3313], [4.2114, 2.4315, 6.0586], [6.3178, 1.2178, 9.5172], [4.2108, 2.4311, 11.2517], [6.3183, 1.2132, 14.707], [2.1084, 6.0782, 0.868], [4.2098, 4.865, 4.3315], [2.1045, 6.0804, 6.0578], [4.2135, 4.8626, 9.5171], [2.1079, 6.0782, 11.2432], [4.2096, 4.8652, 14.7067], [-0.0002, 9.73, 0.8677], [2.1072, 8.5119, 4.3233], [0.0001, 9.7256, 6.0577], [2.1066, 8.5117, 9.5162], [0.0001, 9.7298, 11.2434], [2.0904, 8.5021, 14.6968], [8.4084, 2.4408, 0.8784], [10.5337, 1.2137, 4.321], [8.4245, 2.4314, 6.0586], [10.5296, 1.216, 9.5197], [8.4251, 2.4311, 11.2518], [10.5277, 1.2173, 14.7149], [6.3178, 6.0614, 0.8779], [8.4259, 4.865, 4.3314], [6.3179, 6.0803, 6.0587], [8.4226, 4.8627, 9.5173], [6.318, 6.0809, 11.2516], [8.4263, 4.8649, 14.707], [4.2093, 9.7257, 0.8606], [6.3179, 8.5158, 4.3207], [4.2117, 9.7271, 6.0553], [6.3179, 8.5109, 9.5194], [4.2157, 9.7291, 11.2538], [6.3184, 8.5085, 14.7139]]}}, {"defect": "Al vacancy", "stoichiometric": {"effective formation energy, eV": {"r²SCAN": 2.16, "PBEsol": 2.18, "RPBE": 1.85}, "log10 of its share of the sites at 400 °C": {"r²SCAN": -15.8, "PBEsol": -16.0, "RPBE": -13.4}}, "0.2 at.% more Al": {"effective formation energy, eV": {"r²SCAN": 2.9, "PBEsol": 2.86, "RPBE": 2.49}, "log10 of its share of the sites at 400 °C": {"r²SCAN": -20.0, "PBEsol": -19.7, "RPBE": -17.0}}, "0.2 at.% more Pt": {"effective formation energy, eV": {"r²SCAN": 1.17, "PBEsol": 1.38, "RPBE": 0.94}, "log10 of its share of the sites at 400 °C": {"r²SCAN": -10.3, "PBEsol": -11.8, "RPBE": -8.5}}, "r²SCAN relaxation volume": -2.9, "in r²SCAN": {"parts": [{"part": "Al vacancy", "site's multiplicity and symmetry": "2, 3m.", "neighbours": {"Pt": "1 at 2.62, 1 at 2.68, 3 at 2.71", "Al": "3 at 2.69, 3 at 2.91"}, "neighbours in the perfect cell": {"Pt": "1 at 2.50, 3 at 2.62, 1 at 2.69", "Al": "3 at 2.87, 3 at 3.04"}, "neighbours' mean Bader charges": {"Pt": -3.05, "Al": 2.07}}]}}, {"defect": "Pt vacancy", "stoichiometric": {"effective formation energy, eV": {"r²SCAN": 1.63, "PBEsol": 1.52, "RPBE": 1.4}, "log10 of its share of the sites at 400 °C": {"r²SCAN": -11.9, "PBEsol": -10.9, "RPBE": -10.2}}, "0.2 at.% more Al": {"effective formation energy, eV": {"r²SCAN": 0.53, "PBEsol": 0.51, "RPBE": 0.43}, "log10 of its share of the sites at 400 °C": {"r²SCAN": -5.5, "PBEsol": -5.3, "RPBE": -4.8}}, "0.2 at.% more Pt": {"effective formation energy, eV": {"r²SCAN": 3.12, "PBEsol": 2.73, "RPBE": 2.77}, "log10 of its share of the sites at 400 °C": {"r²SCAN": -20.1, "PBEsol": -17.2, "RPBE": -17.5}}, "r²SCAN relaxation volume": -4.0, "in r²SCAN": {"parts": [{"part": "Pt vacancy", "neighbours": {"Al": "1 at 2.45, 3 at 2.56, 1 at 2.61, 3 at 2.65", "Pt": "3 at 2.95"}, "neighbours in the perfect cell": {"Al": "1 at 2.50, 3 at 2.58, 3 at 2.62, 1 at 2.69", "Pt": "3 at 2.98"}, "neighbours' mean Bader charges": {"Al": 1.93, "Pt": -3.63}}]}, "structure": {"elements, in order": "Al81Pt53", "positions": [[0.0, 0.0503, -0.0784], [0.0003, 2.4316, 3.3087], [2.1365, 1.1983, 1.8194], [0.0, 0.0009, 5.2003], [-0.0001, 2.4319, 8.5553], [2.1028, 1.2177, 7.0203], [0.0001, 0.0047, 10.3942], [-0.0002, 2.432, 13.823], [2.0956, 1.2212, 12.2315], [-2.0613, 3.622, -0.0796], [-2.1153, 6.0844, 3.3621], [0.0003, 4.9002, 1.8198], [-2.1052, 3.6471, 5.2011], [-2.1031, 6.0786, 8.5516], [0.0002, 4.8598, 7.0205], [-2.1019, 3.6453, 10.3956], [-2.112, 6.0857, 13.7454], [0.0005, 4.8516, 12.2319], [-4.2077, 7.2977, 0.011], [-4.2119, 9.7167, 3.362], [-2.1181, 8.5038, 1.8242], [-4.2123, 7.2953, 5.1885], [-4.2115, 9.7302, 8.5514], [-2.1024, 8.5133, 7.0194], [-4.2099, 7.2965, 10.3855], [-4.2089, 9.7192, 13.7455], [-2.1042, 8.5122, 12.212], [4.2171, -0.0029, 0.0091], [4.2209, 2.437, 3.3618], [6.3182, 1.2301, 1.8244], [4.2059, 0.0035, 5.182], [4.2097, 2.4298, 8.5513], [6.3179, 1.2118, 7.0195], [4.2102, 0.001, 10.3849], [4.2206, 2.4335, 13.7453], [6.3181, 1.2141, 12.212], [2.0619, 3.6218, -0.0778], [2.1151, 6.0847, 3.3618], [4.2138, 4.8643, 1.833], [2.1052, 3.6473, 5.1999], [2.103, 6.0785, 8.5514], [4.2113, 4.8632, 7.0244], [2.102, 3.6453, 10.394], [2.1114, 6.0858, 13.7454], [4.2131, 4.8649, 12.2176], [-0.0002, 7.3012, 0.009], [0.0001, 9.727, 3.3527], [2.1183, 8.5048, 1.8242], [0.0001, 7.2884, 5.1821], [-0.0001, 9.7272, 8.5476], [2.1025, 8.5137, 7.0195], [0.0, 7.2934, 10.3847], [-0.0001, 9.7271, 13.7396], [2.1048, 8.5119, 12.2119], [8.4187, -0.0026, 0.0086], [8.4149, 2.4375, 3.3622], [10.4984, 1.197, 1.82], [8.43, 0.0036, 5.1818], [8.4261, 2.4297, 8.5515], [10.5331, 1.2175, 7.0206], [8.4258, 0.001, 10.3845], [8.4163, 2.4337, 13.7454], [10.5406, 1.2219, 12.232], [6.3179, 3.6428, 0.0106], [6.3181, 6.0795, 3.3601], [8.4212, 4.865, 1.8332], [6.318, 3.6482, 5.1883], [6.318, 6.0794, 8.5545], [8.4247, 4.8632, 7.0246], [6.318, 3.6453, 10.3855], [6.3182, 6.0794, 13.7441], [8.4233, 4.8638, 12.2177], [4.2079, 7.298, 0.0092], [4.2124, 9.7165, 3.3622], [6.3182, 8.5091, 1.8331], [4.2124, 7.2951, 5.1886], [4.2113, 9.7303, 8.5516], [6.3179, 8.5121, 7.0246], [4.2101, 7.2965, 10.3856], [4.209, 9.7191, 13.7458], [6.318, 8.51, 12.2179], [2.096, 1.2217, 4.3046], [0.0001, 2.4315, 6.0468], [2.1047, 1.2167, 9.5212], [0.0002, 2.4315, 11.2744], [2.0972, 1.2205, 14.7457], [-2.1064, 6.0529, 0.8681], [0.0, 4.8517, 4.3051], [-2.1024, 6.0769, 6.0533], [-0.0002, 4.8619, 9.5215], [-2.1042, 6.0782, 11.2517], [0.0008, 4.8534, 14.7466], [-4.2342, 9.7401, 0.8684], [-2.1055, 8.5114, 4.3245], [-4.2125, 9.7313, 6.0532], [-2.1056, 8.5116, 9.5157], [-4.2123, 9.7292, 11.2514], [-2.1047, 8.512, 14.7107], [4.1897, 2.4445, 0.868], [6.3179, 1.2154, 4.3247], [4.2079, 2.4302, 6.053], [6.3177, 1.2153, 9.5158], [4.2098, 2.4312, 11.2516], [6.3181, 1.2147, 14.7106], [2.106, 6.0543, 0.8681], [4.2143, 4.8648, 4.3309], [2.1025, 6.0771, 6.0532], [4.2108, 4.8628, 9.5187], [2.1044, 6.0781, 11.2511], [4.2119, 4.864, 14.713], [-0.0003, 9.7273, 0.8598], [2.1056, 8.5117, 4.3246], [-0.0001, 9.7272, 6.0489], [2.1057, 8.5117, 9.5159], [0.0002, 9.7272, 11.2474], [2.1046, 8.5122, 14.7106], [8.4465, 2.4454, 0.8684], [10.5401, 1.2218, 4.3049], [8.4279, 2.43, 6.0532], [10.5315, 1.2168, 9.5216], [8.4262, 2.4308, 11.2513], [10.5389, 1.2206, 14.7462], [6.3177, 6.0796, 0.8644], [8.4219, 4.8652, 4.3312], [6.3181, 6.0796, 6.0629], [8.4255, 4.8628, 9.5189], [6.3182, 6.0795, 11.246], [8.4238, 4.8634, 14.713], [4.2341, 9.7398, 0.8683], [6.3181, 8.5087, 4.331], [4.2126, 9.7317, 6.0533], [6.3178, 8.5128, 9.5189], [4.2125, 9.7295, 11.2517], [6.3183, 8.5111, 14.7133]]}}, {"defect": "Al on Pt's site", "stoichiometric": {"effective formation energy, eV": {"r²SCAN": 1.84, "PBEsol": 1.68, "RPBE": 1.61}, "log10 of its share of the sites at 400 °C": {"r²SCAN": -13.4, "PBEsol": -12.1, "RPBE": -11.8}}, "0.2 at.% more Al": {"effective formation energy, eV": {"r²SCAN": 0.0, "PBEsol": 0.0, "RPBE": 0.0}, "log10 of its share of the sites at 400 °C": {"r²SCAN": -2.7, "PBEsol": -2.7, "RPBE": -2.7}}, "0.2 at.% more Pt": {"effective formation energy, eV": {"r²SCAN": 4.32, "PBEsol": 3.7, "RPBE": 3.9}, "log10 of its share of the sites at 400 °C": {"r²SCAN": -27.1, "PBEsol": -22.6, "RPBE": -24.0}}, "r²SCAN relaxation volume": 4.7, "in r²SCAN": {"parts": [{"part": "Al on Pt's site", "neighbours": {"Al": "2 at 2.65, 3 at 2.69, 3 at 2.83", "Pt": "3 at 2.77"}, "Bader charge": 0.43, "Bader volume": 15.7}]}, "structure": {"elements, in order": "Al82Pt53", "positions": [[0.0, -0.1147, -0.1499], [0.0, 2.4319, 3.3787], [2.2439, 1.1363, 1.8675], [0.0, -0.0034, 5.2072], [0.0, 2.4318, 8.549], [2.1066, 1.2156, 7.0257], [0.0, -0.001, 10.3801], [0.0001, 2.4318, 13.6448], [2.115, 1.2107, 12.2285], [-2.2052, 3.705, -0.1499], [-2.1357, 6.0896, 3.3739], [0.0, 5.0224, 1.8676], [-2.109, 3.6495, 5.2073], [-2.1035, 6.0787, 8.555], [0.0, 4.8643, 7.0257], [-2.1069, 3.6483, 10.3803], [-2.1151, 6.0997, 13.7464], [0.0001, 4.8741, 12.2285], [-4.2083, 7.2975, 0.0153], [-4.2182, 9.6964, 3.3739], [-2.0993, 8.5152, 1.8335], [-4.2125, 7.2952, 5.2065], [-4.2114, 9.7299, 8.555], [-2.1029, 8.5132, 7.025], [-4.2088, 7.2973, 10.3831], [-4.1991, 9.7092, 13.7464], [-2.0992, 8.5152, 12.2078], [4.2131, -0.0006, -0.0217], [4.2357, 2.4526, 3.3739], [6.318, 1.2082, 1.8335], [4.2095, 0.0015, 5.1907], [4.21, 2.43, 8.555], [6.318, 1.2124, 7.025], [4.211, 0.0006, 10.3746], [4.234, 2.4296, 13.7464], [6.318, 1.2082, 12.2078], [2.2052, 3.7051, -0.1499], [2.1357, 6.0897, 3.3739], [4.2156, 4.8657, 1.8338], [2.109, 3.6495, 5.2072], [2.1035, 6.0787, 8.555], [4.2087, 4.8618, 7.0264], [2.1069, 3.6483, 10.3801], [2.1151, 6.0997, 13.7464], [4.2143, 4.865, 12.203], [0.0, 7.2968, -0.0215], [0.0, 9.7273, 3.3649], [2.0993, 8.5152, 1.8335], [0.0, 7.2926, 5.1908], [0.0, 9.7273, 8.5531], [2.1029, 8.5132, 7.0249], [0.0, 7.2943, 10.3745], [0.0, 9.7273, 13.7392], [2.0993, 8.5152, 12.2078], [8.4229, -0.0006, -0.0217], [8.4004, 2.4526, 3.3739], [10.3923, 1.1364, 1.8675], [8.4265, 0.0015, 5.1907], [8.426, 2.43, 8.555], [10.5294, 1.2156, 7.0257], [8.425, 0.0006, 10.3745], [8.402, 2.4296, 13.7464], [10.521, 1.2106, 12.2285], [6.318, 3.6435, 0.0153], [6.318, 6.0795, 3.3601], [8.4205, 4.8657, 1.8338], [6.318, 3.6483, 5.2066], [6.318, 6.0795, 8.5509], [8.4273, 4.8617, 7.0264], [6.318, 3.6441, 10.3831], [6.318, 6.0795, 13.7104], [8.4217, 4.865, 12.2029], [4.2083, 7.2976, 0.0153], [4.2182, 9.6964, 3.3739], [6.3181, 8.5071, 1.8338], [4.2125, 7.2952, 5.2065], [4.2115, 9.7299, 8.5549], [6.318, 8.5151, 7.0264], [4.2088, 7.2973, 10.3831], [4.1991, 9.7093, 13.7464], [6.318, 8.5087, 12.203], [0.0, 2.4318, 0.7184], [2.0988, 1.2201, 4.318], [0.0, 2.4318, 6.058], [2.108, 1.2148, 9.5207], [0.0, 2.4318, 11.2197], [2.019, 1.2662, 14.7945], [-2.108, 6.0824, 0.8671], [0.0, 4.8553, 4.3182], [-2.1022, 6.0773, 6.0552], [0.0, 4.866, 9.5207], [-2.0994, 6.0768, 11.2597], [0.0, 4.7635, 14.7944], [-4.2105, 9.724, 0.8672], [-2.1053, 8.5117, 4.3311], [-4.2121, 9.7317, 6.0552], [-2.1079, 8.5103, 9.5226], [-4.2111, 9.7343, 11.2598], [-2.1015, 8.5139, 14.7075], [4.2156, 2.4322, 0.8672], [6.318, 1.2152, 4.3311], [4.2081, 2.4297, 6.0552], [6.318, 1.2181, 9.5226], [4.2063, 2.4276, 11.2598], [6.318, 1.2108, 14.7074], [2.108, 6.0825, 0.8672], [4.217, 4.8666, 4.3319], [2.1022, 6.0772, 6.0552], [4.2072, 4.8608, 9.5199], [2.0995, 6.0768, 11.2597], [4.2481, 4.8846, 14.6983], [0.0, 9.7273, 0.8653], [2.1053, 8.5118, 4.3311], [0.0, 9.7273, 6.0576], [2.1079, 8.5103, 9.5225], [0.0, 9.7272, 11.2455], [2.1015, 8.5139, 14.7075], [8.4205, 2.4322, 0.8671], [10.5372, 1.2201, 4.318], [8.4279, 2.4297, 6.0552], [10.528, 1.2148, 9.5206], [8.4298, 2.4275, 11.2598], [10.6169, 1.2659, 14.7945], [6.3181, 6.0795, 0.858], [8.419, 4.8666, 4.332], [6.318, 6.0795, 6.0609], [8.4288, 4.8609, 9.52], [6.318, 6.0795, 11.2239], [8.3879, 4.8844, 14.6982], [4.2105, 9.7239, 0.8673], [6.318, 8.5055, 4.3319], [4.2121, 9.7317, 6.0551], [6.3181, 8.5169, 9.5199], [4.2111, 9.7343, 11.2597], [6.318, 8.4696, 14.6983]]}}, {"defect": "Pt on Al's site", "stoichiometric": {"effective formation energy, eV": {"r²SCAN": 2.72, "PBEsol": 2.56, "RPBE": 2.43}, "log10 of its share of the sites at 400 °C": {"r²SCAN": -19.1, "PBEsol": -18.0, "RPBE": -16.7}}, "0.2 at.% more Al": {"effective formation energy, eV": {"r²SCAN": 4.57, "PBEsol": 4.24, "RPBE": 4.04}, "log10 of its share of the sites at 400 °C": {"r²SCAN": -29.8, "PBEsol": -27.4, "RPBE": -25.8}}, "0.2 at.% more Pt": {"effective formation energy, eV": {"r²SCAN": 0.25, "PBEsol": 0.54, "RPBE": 0.14}, "log10 of its share of the sites at 400 °C": {"r²SCAN": -5.3, "PBEsol": -7.5, "RPBE": -4.5}}, "r²SCAN relaxation volume": 2.8, "in r²SCAN": {"parts": [{"part": "Pt on Al's site", "site's multiplicity and symmetry": "2, 3m.", "neighbours": {"Al": "3 at 2.67, 3 at 2.92", "Pt": "1 at 2.68, 4 at 2.80"}, "Bader charge": -1.13, "Bader volume": 23.4}]}, "structure": {"elements, in order": "Al80Pt55", "positions": [[0.0, -0.0152, -0.0483], [1.9648, 1.2974, 1.8868], [0.0, 0.0756, 5.0264], [0.0001, 2.4317, 8.5536], [2.0936, 1.223, 7.0332], [0.0, -0.0023, 10.3826], [0.0, 2.4317, 13.6877], [2.1193, 1.2082, 12.2082], [-2.119, 3.6551, -0.0482], [-2.0985, 6.1026, 3.3544], [-0.0001, 4.7006, 1.887], [-2.0401, 3.6099, 5.0261], [-2.1058, 6.0773, 8.5539], [0.0, 4.8494, 7.0333], [-2.1079, 3.6489, 10.3827], [-2.1073, 6.0894, 13.7434], [0.0, 4.879, 12.2084], [-4.206, 7.2988, 0.021], [-4.1885, 9.7224, 3.3543], [-2.1075, 8.5105, 1.8276], [-4.2147, 7.2939, 5.1984], [-4.214, 9.7286, 8.5538], [-2.1242, 8.501, 7.0255], [-4.2129, 7.2949, 10.3793], [-4.204, 9.721, 13.7433], [-2.1051, 8.5118, 12.2202], [4.2054, 0.0038, 0.0207], [4.228, 2.4138, 3.3543], [6.318, 1.2176, 1.8275], [4.2353, -0.0134, 5.228], [4.2099, 2.4329, 8.5538], [6.318, 1.237, 7.0255], [4.213, -0.0005, 10.381], [4.2213, 2.4279, 13.7433], [6.318, 1.2149, 12.2202], [2.1191, 3.6551, -0.0481], [2.0986, 6.1026, 3.3544], [4.202, 4.8578, 1.8385], [2.0403, 3.6101, 5.0263], [2.1059, 6.0773, 8.554], [4.2034, 4.8588, 7.0227], [2.108, 3.6489, 10.3827], [2.1073, 6.0894, 13.7434], [4.2134, 4.8644, 12.216], [0.0, 7.2876, 0.0209], [0.0001, 9.7272, 3.3572], [2.1076, 8.5104, 1.8276], [0.0, 7.3229, 5.2284], [0.0, 9.7274, 8.5541], [2.1241, 8.501, 7.0256], [0.0, 7.2966, 10.381], [0.0, 9.7272, 13.752], [2.1051, 8.5118, 12.2202], [8.4307, 0.0037, 0.0208], [8.408, 2.4137, 3.3543], [10.6714, 1.2975, 1.8868], [8.4006, -0.0134, 5.2281], [8.4261, 2.4329, 8.5538], [10.5425, 1.2231, 7.0332], [8.423, -0.0005, 10.381], [8.4148, 2.4279, 13.7433], [10.5167, 1.2082, 12.2083], [6.318, 3.6407, 0.0209], [6.3181, 6.0794, 3.3662], [8.4341, 4.8577, 1.8385], [6.3181, 3.6509, 5.1985], [6.3181, 6.0796, 8.542], [8.4327, 4.8587, 7.0227], [6.3181, 3.6488, 10.3793], [6.318, 6.0795, 13.7413], [8.4227, 4.8644, 12.216], [4.206, 7.2988, 0.021], [4.1885, 9.7223, 3.3542], [6.318, 8.5227, 1.8384], [4.2147, 7.2939, 5.1985], [4.214, 9.7286, 8.5539], [6.318, 8.5214, 7.0227], [4.213, 7.2949, 10.3793], [4.204, 9.721, 13.7433], [6.318, 8.5097, 12.2159], [0.0002, 2.4314, 0.6134], [2.2347, 1.1415, 4.3824], [0.0002, 2.4317, 6.0925], [2.1104, 1.2134, 9.527], [0.0, 2.4318, 11.2331], [2.1423, 1.1949, 14.685], [-2.0961, 6.0631, 0.8706], [0.0, 5.0133, 4.3828], [-2.1241, 6.0758, 6.074], [0.0, 4.8687, 9.5271], [-2.1118, 6.0838, 11.2475], [0.0, 4.9052, 14.6853], [-4.2212, 9.744, 0.8705], [-2.1037, 8.5128, 4.3226], [-4.2244, 9.7136, 6.0738], [-2.103, 8.5131, 9.5213], [-4.2112, 9.72, 11.2473], [-2.1077, 8.5103, 14.7171], [4.1928, 2.4313, 0.8705], [6.318, 1.2133, 4.3226], [4.2175, 2.4495, 6.0738], [6.318, 1.2125, 9.5212], [4.2187, 2.4347, 11.2473], [6.318, 1.2178, 14.7171], [2.0961, 6.063, 0.8707], [4.1929, 4.8526, 4.3297], [2.1242, 6.0758, 6.0741], [4.2142, 4.8649, 9.5194], [2.1118, 6.0838, 11.2475], [4.2232, 4.87, 14.7054], [0.0001, 9.7271, 0.8655], [2.1038, 8.5128, 4.3227], [0.0, 9.7275, 6.0678], [2.103, 8.5132, 9.5214], [0.0, 9.7272, 11.2574], [2.1077, 8.5102, 14.7171], [8.4432, 2.4313, 0.8705], [10.4012, 1.1413, 4.3824], [8.4185, 2.4495, 6.0738], [10.5257, 1.2134, 9.527], [8.4174, 2.4347, 11.2474], [10.4938, 1.1949, 14.6851], [6.3181, 6.0794, 0.874], [8.4433, 4.8525, 4.3297], [6.3181, 6.0796, 6.0466], [8.4219, 4.8649, 9.5194], [6.318, 6.0795, 11.2468], [8.4129, 4.87, 14.7054], [4.2213, 9.7439, 0.8705], [6.318, 8.5333, 4.3295], [4.2244, 9.7135, 6.0739], [6.3181, 8.5088, 9.5194], [4.2112, 9.72, 11.2474], [6.3181, 8.4983, 14.7053], [-0.0001, 2.4329, 3.2969]]}}, {"defect": "Pt on Al's site", "stoichiometric": {"effective formation energy, eV": {"r²SCAN": 2.92, "PBEsol": 2.83, "RPBE": 2.64}, "log10 of its share of the sites at 400 °C": {"r²SCAN": -21.2, "PBEsol": -20.6, "RPBE": -18.9}}, "0.2 at.% more Al": {"effective formation energy, eV": {"r²SCAN": 4.77, "PBEsol": 4.52, "RPBE": 4.25}, "log10 of its share of the sites at 400 °C": {"r²SCAN": -31.9, "PBEsol": -30.0, "RPBE": -28.0}}, "0.2 at.% more Pt": {"effective formation energy, eV": {"r²SCAN": 0.45, "PBEsol": 0.81, "RPBE": 0.35}, "log10 of its share of the sites at 400 °C": {"r²SCAN": -7.4, "PBEsol": -10.1, "RPBE": -6.7}}, "r²SCAN relaxation volume": 4.0, "in r²SCAN": {"parts": [{"part": "Pt on Al's site", "site's multiplicity and symmetry": "1, -3m.", "neighbours": {"Pt": "3 at 2.66, 3 at 2.79", "Al": "3 at 2.69, 3 at 3.27"}, "Bader charge": -0.88, "Bader volume": 20.6}]}}, {"defect": "Al interstitial", "stoichiometric": {"effective formation energy, eV": {"r²SCAN": 1.48, "PBEsol": 1.21, "RPBE": 1.36}, "log10 of its share of the sites at 400 °C": {"r²SCAN": -10.6, "PBEsol": -8.6, "RPBE": -9.8}}, "0.2 at.% more Al": {"effective formation energy, eV": {"r²SCAN": 0.74, "PBEsol": 0.54, "RPBE": 0.71}, "log10 of its share of the sites at 400 °C": {"r²SCAN": -6.3, "PBEsol": -4.8, "RPBE": -6.1}}, "0.2 at.% more Pt": {"effective formation energy, eV": {"r²SCAN": 2.46, "PBEsol": 2.02, "RPBE": 2.27}, "log10 of its share of the sites at 400 °C": {"r²SCAN": -16.1, "PBEsol": -12.8, "RPBE": -14.7}}, "r²SCAN relaxation volume": 5.6, "in r²SCAN": {"parts": [{"part": "Al interstitial", "neighbours": {"Al": "6 at 2.70, 2 at 2.87", "Pt": "6 at 2.88"}, "Bader charge": 1.79, "Bader volume": 6.9}]}, "structure": {"elements, in order": "Al82Pt54", "positions": [[0.0001, 2.4333, 3.3718], [2.1317, 1.2306, 1.8372], [0.0, 0.0001, 5.1915], [0.0, 2.4614, 8.5457], [2.1074, 1.2167, 7.0112], [0.0, 0.0001, 10.1048], [0.0001, 2.5834, 13.7784], [2.2373, 1.2918, 12.1792], [-2.1091, 3.6387, 0.0149], [-2.1067, 6.0791, 3.3642], [0.0001, 4.8727, 1.843], [-2.1068, 3.6492, 5.1915], [-2.1145, 6.0747, 8.5537], [0.0001, 4.8671, 7.0226], [-2.0965, 3.646, 10.3682], [-2.1081, 6.0783, 13.7439], [0.0001, 4.8833, 12.201], [-4.2214, 7.2973, 0.015], [-4.2107, 9.7265, 3.3718], [-2.0981, 8.5067, 1.843], [-4.2112, 7.2941, 5.1915], [-4.1864, 9.7124, 8.5457], [-2.103, 8.5097, 7.0227], [-4.2089, 7.3046, 10.3683], [-4.0807, 9.6514, 13.7784], [-2.089, 8.5015, 12.2011], [4.2057, 0.0072, 0.0148], [4.215, 2.4335, 3.3603], [6.318, 1.206, 1.8293], [4.2137, 0.0001, 5.1915], [4.22, 2.4364, 8.54], [6.3181, 1.2151, 7.0188], [4.2057, -0.0072, 10.3681], [4.2291, 2.4416, 13.7567], [6.318, 1.2136, 12.2138], [2.1091, 3.6386, 0.0149], [2.1069, 6.0791, 3.3641], [4.2034, 4.8687, 1.8292], [2.1069, 3.6492, 5.1914], [2.1146, 6.0746, 8.5537], [4.2113, 4.8641, 7.0188], [2.0965, 3.6459, 10.3682], [2.1082, 6.0784, 13.7439], [4.2099, 4.8649, 12.2138], [0.0, 7.2955, 0.0368], [0.0001, 9.7282, 3.3642], [2.0982, 8.5069, 1.843], [0.0001, 7.2955, 5.186], [0.0001, 9.7371, 8.5537], [2.1031, 8.5097, 7.0227], [0.0, 7.2955, 10.3952], [0.0001, 9.7298, 13.7439], [2.089, 8.5016, 12.201], [8.4304, 0.0073, 0.0148], [8.4211, 2.4336, 3.3604], [10.5044, 1.2308, 1.8372], [8.4225, 0.0001, 5.1914], [8.4161, 2.4364, 8.54], [10.5288, 1.2168, 7.0112], [8.4303, -0.0072, 10.3681], [8.4072, 2.4417, 13.7567], [10.3986, 1.2917, 12.1793], [6.318, 3.6478, -0.0122], [6.318, 6.0762, 3.3603], [8.4327, 4.8686, 1.8293], [6.318, 3.6478, 5.1969], [6.318, 6.0705, 8.54], [8.4248, 4.8642, 7.0188], [6.3181, 3.6478, 10.3461], [6.318, 6.0598, 13.7567], [8.4261, 4.8649, 12.2139], [4.2215, 7.2973, 0.0148], [4.2108, 9.7267, 3.3717], [6.318, 8.4819, 1.8372], [4.2113, 7.2941, 5.1915], [4.1865, 9.7126, 8.5457], [6.318, 8.5099, 7.0113], [4.2089, 7.3047, 10.3682], [4.0809, 9.6515, 13.7785], [6.3181, 8.3597, 12.1793], [0.0001, 0.0, -2.5962], [0.0, 0.0, 0.2776], [0.0001, 2.4399, 0.878], [2.1079, 1.217, 4.3275], [0.0, 2.4341, 6.0555], [2.1131, 1.22, 9.5048], [0.0, 2.3396, 11.3008], [2.0265, 1.1698, 14.6568], [-2.1054, 6.0798, 0.8634], [0.0001, 4.8666, 4.3332], [-2.1055, 6.0798, 6.0621], [0.0, 4.8552, 9.53], [-2.1078, 6.0785, 11.2443], [0.0, 4.8873, 14.7202], [-4.205, 9.7232, 0.8782], [-2.1035, 8.5099, 4.3332], [-4.2101, 9.7261, 6.0555], [-2.1134, 8.5156, 9.53], [-4.2918, 9.7735, 11.3008], [-2.0855, 8.4995, 14.7203], [4.2047, 2.4276, 0.853], [6.3181, 1.2164, 4.3208], [4.2146, 2.4333, 6.0498], [6.3181, 1.2165, 9.5196], [4.2326, 2.4438, 11.2375], [6.3181, 1.2138, 14.7136], [2.1055, 6.08, 0.8634], [4.2124, 4.8634, 4.3208], [2.1057, 6.0798, 6.0621], [4.2125, 4.8634, 9.5196], [2.1079, 6.0786, 11.2442], [4.2101, 4.8647, 14.7136], [0.0, 9.7266, 0.8634], [2.1036, 8.51, 4.3332], [0.0, 9.7268, 6.0621], [2.1135, 8.5156, 9.53], [-0.0001, 9.7294, 11.2442], [2.0856, 8.4996, 14.7202], [8.4313, 2.4276, 0.8532], [10.5282, 1.2171, 4.3275], [8.4215, 2.4334, 6.0497], [10.523, 1.2201, 9.5048], [8.4035, 2.4437, 11.2375], [10.6095, 1.1704, 14.657], [6.318, 6.0881, 0.8531], [8.4236, 4.8635, 4.3208], [6.318, 6.0767, 6.0497], [8.4236, 4.8635, 9.5196], [6.3181, 6.0559, 11.2375], [8.4259, 4.8647, 14.7136], [4.205, 9.7233, 0.878], [6.318, 8.5093, 4.3274], [4.2102, 9.7262, 6.0555], [6.318, 8.5032, 9.505], [4.2919, 9.7737, 11.301], [6.3182, 8.6031, 14.657]]}}, {"defect": "Pt interstitial", "stoichiometric": {"effective formation energy, eV": {"r²SCAN": 1.48, "PBEsol": 1.21, "RPBE": 1.37}, "log10 of its share of the sites at 400 °C": {"r²SCAN": -10.7, "PBEsol": -8.8, "RPBE": -9.8}}, "0.2 at.% more Al": {"effective formation energy, eV": {"r²SCAN": 2.59, "PBEsol": 2.22, "RPBE": 2.34}, "log10 of its share of the sites at 400 °C": {"r²SCAN": -17.1, "PBEsol": -14.4, "RPBE": -15.3}}, "0.2 at.% more Pt": {"effective formation energy, eV": {"r²SCAN": 0.0, "PBEsol": 0.0, "RPBE": 0.0}, "log10 of its share of the sites at 400 °C": {"r²SCAN": -2.5, "PBEsol": -2.5, "RPBE": -2.5}}, "r²SCAN relaxation volume": 5.5, "in r²SCAN": {"parts": [{"part": "Pt interstitial", "neighbours": {"Al": "6 at 2.65, 2 at 2.74", "Pt": "6 at 2.98"}, "Bader charge": -1.67, "Bader volume": 21.7}]}, "structure": {"elements, in order": "Al81Pt55", "positions": [[-0.0026, -0.0036, -0.0056], [-0.0064, 2.4356, 3.3656], [2.0196, 1.2657, 1.808], [-0.0028, 0.0033, 5.197], [-0.0016, 2.4327, 8.554], [2.0926, 1.2236, 7.03], [-0.0003, 0.0, 10.383], [-0.0077, 2.4362, 13.7348], [2.1053, 1.2162, 12.2087], [-2.1059, 3.6477, -0.0231], [-2.1061, 6.0725, 3.3657], [0.0004, 4.864, 1.834], [-2.1062, 3.6475, 5.1648], [-2.106, 6.0776, 8.5541], [0.0084, 4.8684, 7.0245], [-2.106, 3.6476, 10.3879], [-2.106, 6.0706, 13.7348], [-0.0002, 4.8634, 12.2104], [-4.2163, 7.295, -0.0056], [-4.2981, 9.6775, 3.3836], [-2.106, 8.412, 1.8081], [-4.2104, 7.2913, 5.1971], [-4.2128, 9.7267, 8.5576], [-2.106, 8.4956, 7.03], [-4.2122, 7.2951, 10.3831], [-4.2254, 9.7194, 13.7364], [-2.106, 8.5104, 12.2088], [4.2121, 0.0001, -0.1422], [4.2118, 2.5318, 3.3837], [6.4045, 1.2658, 1.808], [4.2119, 0.0001, 5.3348], [4.212, 2.4326, 8.5577], [6.3312, 1.2235, 7.0301], [4.212, 0.0, 10.3831], [4.2121, 2.4471, 13.7363], [6.3188, 1.2162, 12.2087], [2.1076, 3.6518, -0.0055], [2.1053, 6.0792, 3.3573], [4.2121, 4.8711, 1.8257], [2.1016, 3.6486, 5.1972], [2.1062, 6.0796, 8.5557], [4.212, 4.8727, 7.0315], [2.1059, 3.6479, 10.3831], [2.0977, 6.0746, 13.7416], [4.2121, 4.8653, 12.2121], [0.0044, 7.2949, -0.0055], [0.0861, 9.6772, 3.3836], [2.1121, 8.5078, 1.8257], [-0.0017, 7.2913, 5.1971], [0.0007, 9.7267, 8.5576], [2.1138, 8.5068, 7.0314], [0.0002, 7.2951, 10.3831], [0.0135, 9.7194, 13.7364], [2.1076, 8.5104, 12.212], [8.4268, -0.0036, -0.0056], [8.4305, 2.4356, 3.3656], [10.5301, 1.215, 1.834], [8.4268, 0.0032, 5.197], [8.4255, 2.4326, 8.554], [10.5299, 1.2063, 7.0243], [8.4243, 0.0, 10.3831], [8.4319, 2.4362, 13.7348], [10.5301, 1.2162, 12.2104], [6.3165, 3.6518, -0.0056], [6.3187, 6.0793, 3.3574], [8.4236, 4.864, 1.834], [6.3222, 3.6486, 5.1971], [6.3178, 6.0796, 8.5557], [8.4155, 4.8683, 7.0245], [6.3182, 3.6479, 10.3831], [6.3265, 6.0746, 13.7416], [8.4243, 4.8634, 12.2104], [4.212, 7.2953, 0.0269], [4.212, 9.7277, 3.3573], [6.3121, 8.5079, 1.8256], [4.212, 7.2955, 5.2145], [4.212, 9.7269, 8.5556], [6.3102, 8.5068, 7.0314], [4.212, 7.2954, 10.3783], [4.212, 9.737, 13.7415], [6.3165, 8.5104, 12.212], [-0.0138, 2.4397, 0.8592], [2.1109, 1.213, 4.3185], [-0.006, 2.4353, 6.0612], [2.1059, 1.2159, 9.5194], [-0.0006, 2.4321, 11.2428], [2.1027, 1.2179, 14.7074], [-2.106, 6.0637, 0.8592], [-0.0028, 4.8623, 4.3345], [-2.1061, 6.0721, 6.0615], [0.0, 4.8635, 9.5144], [-2.106, 6.0788, 11.2428], [-0.0033, 4.8617, 14.7086], [-4.2066, 9.7303, 0.8734], [-2.1061, 8.5173, 4.3184], [-4.2156, 9.7252, 6.0588], [-2.106, 8.5111, 9.5195], [-4.2121, 9.7271, 11.2469], [-2.1059, 8.5074, 14.7075], [4.212, 2.4262, 0.8733], [6.3129, 1.213, 4.3184], [4.2119, 2.436, 6.0589], [6.3182, 1.2159, 9.5195], [4.212, 2.4319, 11.2469], [6.3215, 1.2179, 14.7075], [2.1085, 6.081, 0.8568], [4.212, 4.8797, 4.3323], [2.1093, 6.0814, 6.0575], [4.212, 4.8643, 9.5234], [2.1061, 6.0795, 11.2517], [4.2121, 4.8705, 14.7048], [-0.0051, 9.7301, 0.8733], [2.1197, 8.5033, 4.3322], [0.0035, 9.7252, 6.0589], [2.1067, 8.511, 9.5233], [0.0001, 9.727, 11.2468], [2.1124, 8.5076, 14.7046], [8.4379, 2.4396, 0.8592], [10.53, 1.2188, 4.3345], [8.4295, 2.435, 6.061], [10.53, 1.216, 9.5142], [8.4246, 2.4321, 11.2428], [10.5301, 1.2197, 14.7086], [6.3156, 6.0811, 0.8568], [8.4266, 4.8622, 4.3345], [6.3147, 6.0814, 6.0576], [8.4241, 4.8634, 9.5143], [6.318, 6.0795, 11.2517], [8.4273, 4.8617, 14.7086], [4.2121, 9.7242, 0.8568], [6.3043, 8.5033, 4.3322], [4.212, 9.7234, 6.0574], [6.3174, 8.5109, 9.5233], [4.212, 9.7271, 11.2517], [6.3116, 8.5076, 14.7046], [4.2125, 0.0011, 2.5966]]}}], "run_times": ["r²SCAN relaxation of the crystal, and its stresses in each functional, in our DFT code (5 atoms): 61 s on 16 vCPUs (AMD EPYC).", "r²SCAN relaxation in our DFT code (135 atoms): 9 s on one H200.", "r²SCAN single point, with a search for lower electronic states, in our DFT code (135 atoms): 25 s on one H200.", "PBEsol single point, with a search for lower electronic states, in our DFT code (135 atoms): 12 s on one H200.", "RPBE single point, with a search for lower electronic states, in our DFT code (135 atoms): 14 s on one H200.", "r²SCAN vibrations in our DFT code, 2 runs (135 atoms): 17 to 21 s each on one H200.", "search for forms on a learned potential, 6 runs (134 to 136 atoms): 34 to 145 s each on 16 vCPUs (Intel Xeon).", "r²SCAN single points on proposed structures in our DFT code, 6 runs (134 to 136 atoms): 56 to 141 s each on 16 vCPUs (AMD EPYC, Intel Xeon).", "r²SCAN relaxation in our DFT code, 8 runs (134 to 136 atoms): 78 to 539 s each on 16 vCPUs (AMD EPYC, Intel Xeon).", "r²SCAN single point, with a search for lower electronic states, in our DFT code, 8 runs (134 to 136 atoms): 361 to 1,377 s each on 16 vCPUs (AMD EPYC, Intel Xeon).", "PBEsol single point, with a search for lower electronic states, in our DFT code, 8 runs (134 to 136 atoms): 132 to 703 s each on 16 vCPUs (AMD EPYC, Intel Xeon).", "RPBE single point, with a search for lower electronic states, in our DFT code, 8 runs (134 to 136 atoms): 142 to 503 s each on 16 vCPUs (AMD EPYC, Intel Xeon).", "r²SCAN vibrations, for some of the atoms, in our DFT code, 18 runs (134 to 136 atoms): 3,231 to 12,432 s each on 16 vCPUs (AMD EPYC, Intel Xeon, Intel Xeon 6975P-C, Intel Xeon Platinum 8259CL, Intel Xeon Platinum 8488C)."]}